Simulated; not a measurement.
{"series": "Local modes of P_N–N_i in wurtzite GaN, by charge", "what_changes": "the charge", "about": "These values are gathered from the members' own records, and the series may have further members that aren't given here. A pair of members is compared in the methods that have both. The methods disagree on it if two put it in opposite orders, each by more than any stated margin, and it's otherwise too close to tell if one is within that margin. Signs are counted likewise. A percentage is null where the mean size is within the margin. Agreement between methods doesn't show that they're right.", "quantities": [{"quantity": "the harmonic wavenumber of the highest local vibrational mode of the defect's light atoms and their neighbours, in cm⁻¹", "methods_and_checks": ["Plane-wave PAW DFT in VASP, by finite displacements, in cells of 64 to 224 sites. Each method relaxes the defect itself, on one fixed lattice. A mode counts as local only outside the host's phonon bands, so a defect with none may still vibrate faster than one whose mode lies in a gap between them. Another method's value is for the mode that is highest in r²SCAN, though it may not be that method's own highest. It's r²SCAN's value times their ratio, which may be from a smaller cell or fewer k-points. A small v is a vacancy. For modes of heavier atoms, r²SCAN passed a check against 45 measured lines in semiconductors, with none in an oxide. It found no mode for one. Its harmonic values of the rest were 2.0% off on average and 9% at worst, and its changes between defects in one host were 8% off, with the right sign in 269 of the 270 that were over 3%. HSE06 was about 2% off, and PBEsol and RPBE 3 to 4% too low."], "members": [{"member": "-1", "note": "In r²SCAN it lies 45% above the host's phonon bands. The light atom with the largest share is N (45%), which is nearest to N at 1.44 Å and Ga at 1.86 Å. The two parts aren't bonded to each other, but lie on opposite sides of one Ga.", "r²SCAN": 1073.0, "HSE06": 1131.0, "PBEsol": 1083.0, "RPBE": 1071.0}, {"member": "0", "note": "In r²SCAN it lies 70% above the host's phonon bands. The light atom with the largest share is N (48%), which is nearest to N at 1.35 Å and Ga at 1.92 Å. The two parts aren't bonded to each other, but lie on opposite sides of one Ga.", "r²SCAN": 1263.0, "HSE06": 1325.0, "PBEsol": 1262.0, "RPBE": 1252.0}, {"member": "+1", "note": "In r²SCAN it lies 7% above the host's phonon bands. The light atom with the largest share is P (17%), which is nearest to N at 1.74 Å and N at 1.78 Å.", "r²SCAN": 793.0, "HSE06": 810.0, "PBEsol": 766.0, "RPBE": 781.0}], "agreement": {"margin": 10.0, "all methods": {"on_each_member's_sign": {"agree": 3, "disagree": 0}, "on_each_pair's_order": {"agree": 3, "disagree": 0}}, "HSE06 against r²SCAN": {"on_each_member's_sign": {"agree": 3, "disagree": 0}, "on_each_pair's_order": {"agree": 3, "disagree": 0}, "mean_difference": 45.7, "mean_absolute_difference_as_percent_of_the_mean_size": 4.4, "mean_absolute_difference_in_changes_between_members_as_percent_of_their_mean_size": 9.6}, "PBEsol against r²SCAN": {"on_each_member's_sign": {"agree": 3, "disagree": 0}, "on_each_pair's_order": {"agree": 3, "disagree": 0}, "mean_difference": -6.0, "mean_absolute_difference_as_percent_of_the_mean_size": 1.2, "mean_absolute_difference_in_changes_between_members_as_percent_of_their_mean_size": 7.9}, "RPBE against r²SCAN": {"on_each_member's_sign": {"agree": 3, "disagree": 0}, "on_each_pair's_order": {"agree": 3, "disagree": 0}, "mean_difference": -8.33, "mean_absolute_difference_as_percent_of_the_mean_size": 0.8, "mean_absolute_difference_in_changes_between_members_as_percent_of_their_mean_size": 2.1}}}]}